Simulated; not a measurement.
{"material": "P-3m1 HfS₂(0001) on R-3m Cs₂O(0001)", "family": "junctions of semiconductors and insulators", "design": {"substrate": "Cs2O", "film": "HfS2", "fit": 1}, "method": "One abrupt interface between two stoichiometric slabs in vacuum, at 0 K, with the film strained to the substrate. Indices are on the axes of each space group's standard setting. Each crystal was relaxed beforehand in r²SCAN+rVV10 in VASP. The learned potential PET-MAD ranked its faces and endings, and with D3 chose the arrangement, and but for magnetic metals and some other magnets set the film's thinning and inner displacements and each slab's far face, which DFT holds as they are. r²SCAN+rVV10 in our DFT code (PAW, 480 eV, dipole correction) relaxed up to 6 Å on each side of the interface, and the same atoms of each slab alone, for up to three pairs of endings. The values are those of the pair with the highest work of separation less the cost of its two cuts, which is the potential's less what the bare slabs gain in DFT. Band edges are those of the unstrained bulk crystals in HSE06, plus any spin–orbit shift from r²SCAN in VASP, lined up by the atoms' potentials in each slab's middle, and followed to the interface along any field there.", "check_against_measurements": {"summary": "The valence offsets were compared with published measurements on 103 pairs, whatever face was measured, and the conduction offsets on 40, many of them derived from measured gaps. They were 0.91 and 0.93 eV off (root mean square). Half of the valence offsets were within 0.38 eV, but 19 missed by over 1 eV, and the worst by 3.9 eV. Sorted afterwards, those with a face that is said to be made neutral by a partly filled plane, or with a warning of a field, did no better than predicting no change, and those with a gap of over 6 eV were about 1.2 eV off. The work and the dipole are unchecked. About a fifth of the library was added after this comparison: most of its magnets, ordered alloys and semimetals, every crystal of over 24 atoms, and those with Pr, Nd or a noble gas.", "properties": {"valence offset": {"bar": "missed, with a mean error in a change of 0.92 eV, against a bar of 0.35 and 1.76 for predicting no change", "least_change_taken_as_resolved": "0.95 eV"}, "conduction offset": {"bar": "missed, with a mean error in a change of 0.70 eV, against a bar of 0.35 and 1.42 for predicting no change", "least_change_taken_as_resolved": "0.95 eV"}}}, "known_limit": "Our DFT code often warns that a k-mesh, which is shifted off Γ, lacks the crystal's symmetry. For 107 bulk crystals with that warning, the HSE06 gaps were within 0.1 eV of VASP's. Its effect on the slabs is untested.", "warnings": ["Nothing tests how far the two crystals would react in time, or whether this interface could be grown. Other faces, endings or oxygen contents can give very different values."], "caution": "Some of these results are doubtful; see the notes after them.", "substrate": {"formula": "Cs2O", "space_group": "R-3m", "lattice_lengths_A": [4.155, 4.155, 19.272], "face": "(0001)", "cells_in_the_ending": 1, "outer_planes_before_relaxing": "Cs, O at 1.5 Å", "on_the_relaxed_bare_face": "each element's outermost atom lies at a depth of 0.0 Å for Cs and 1.5 Å for O", "hse06_gap_eV": 2.27, "r2scan_rvv10_gap_without_spin_orbit_coupling_eV": 1.58, "spin_orbit_coupling_included": true, "bare_ionisation_energy_eV": 2.23, "bare_electron_affinity_eV": -0.04}, "film": {"formula": "HfS2", "space_group": "P-3m1", "lattice_lengths_A": [3.63, 3.63, 5.885], "face": "(0001)", "cells_in_the_ending": 1, "outer_planes_before_relaxing": "S, Hf at 1.4 Å, S at 2.9 Å", "on_the_relaxed_bare_face": "each element's outermost atom lies at a depth of 0.0 Å for S and 1.5 Å for Hf", "note": "The lattice lengths are the unstrained crystal's, and the bare levels the strained film's.", "hse06_gap_eV": 1.85, "r2scan_rvv10_gap_without_spin_orbit_coupling_eV": 1.33, "spin_orbit_coupling_included": true, "bare_ionisation_energy_eV": 6.79, "bare_electron_affinity_eV": 4.95}, "fit": "4 cells of HfS₂(0001) on 3 of Cs₂O(0001), with [2-1-10] along [10-10], in 44.8 Å² and 75 atoms; the film is strained by −0.9% and −0.9% in the plane and +0.7% along its normal", "values": {"valence_offset_eV": -1.06, "conduction_offset_eV": -1.49, "work_of_separation_J_per_m2": 0.55, "shortest_distance_across_A": 3.37, "interface_dipole_eV": 3.5, "alignment": "staggered (type II), with the lower conduction edge in HfS₂ and the higher valence edge in Cs₂O"}, "standard_errors": {}, "definitions": {"valence_offset_eV": "The film's valence edge less the substrate's.", "conduction_offset_eV": "The film's conduction edge less the substrate's.", "work_of_separation_J_per_m2": "The energy to part the interface into two relaxed slabs, with the film still strained.", "shortest_distance_across_A": "The shortest distance between an atom of the substrate and one of the film.", "interface_dipole_eV": "How far joining raises the film's levels against the substrate's, from where a common vacuum level puts them."}, "search": ["the learned potential PET-MAD, with D3's dispersion, relaxed 32 placings, and has a work of separation of 0.69 J/m² for this one", "Cs₂O ends, before relaxing and in one cell of its face, in Cs, O at 1.5 Å", "HfS₂ ends, before relaxing and in one cell of its face, in S, Hf at 1.4 Å, S at 2.9 Å"], "other_endings": [], "bonding": "shortest distance across 3.37 Å (S–Cs, the film's atom first); contacts within 1.17 times their covalent radii and 0.7 Å of both atoms' shortest: S–Cs 15.6 per nm² at 3.37–3.80 Å", "structure": {"cell_A": [[0.0, 7.196, 0.0], [-6.232, -3.598, 0.0], [0.0, 0.0, 53.76]], "symbols": "Cs O Cs Cs O Cs Cs O Cs Cs O Cs Cs O Cs Cs O Cs Cs O Cs Cs O Cs Cs O Cs S Hf S S Hf S S Hf S S Hf S S Hf S S Hf S S Hf S S Hf S S Hf S S Hf S S Hf S S Hf S S Hf S S Hf S S Hf S S Hf S", "substrate_atoms": 27, "positions_from_the_learned_potential_A": [[-2.07, 3.6, 7.16], [-4.16, 2.41, 8.71], [-2.07, 1.2, 10.18], [-4.15, 2.4, 13.49], [-2.08, 1.2, 15.01], [-4.15, 0.0, 16.53], [-2.11, 1.22, 19.68], [-4.2, 0.02, 21.07], [-4.16, 2.41, 22.78], [-4.15, 0.0, 7.16], [-0.0, 2.41, 8.71], [-4.15, 4.8, 10.18], [-0.0, 2.4, 13.49], [-4.15, -2.4, 15.01], [-6.23, -3.6, 16.53], [-4.19, -2.4, 19.67], [-6.23, -3.58, 21.05], [-0.02, 2.4, 22.77], [-6.23, 3.6, 7.16], [-2.08, -1.18, 8.71], [-6.22, 1.2, 10.18], [-2.08, -1.2, 13.49], [-0.0, 4.8, 15.01], [-2.08, 3.6, 16.53], [-0.01, 4.78, 19.68], [-2.11, 3.58, 21.05], [-2.08, -1.19, 22.59], [-1.1, 4.24, 46.6], [-3.18, 4.23, 45.15], [-2.14, -1.16, 43.7], [-1.1, 4.23, 40.69], [-3.18, 4.23, 39.24], [-2.14, -1.17, 37.79], [-1.1, 4.23, 34.76], [-3.18, 4.23, 33.31], [-2.14, -1.17, 31.86], [-1.09, 4.22, 28.9], [-3.17, 4.22, 27.47], [-2.13, -1.18, 26.02], [-1.1, 0.64, 46.6], [-3.18, 0.63, 45.15], [-2.14, 2.44, 43.7], [-1.1, 0.64, 40.69], [-3.18, 0.63, 39.24], [-2.14, 2.43, 37.79], [-1.1, 0.64, 34.76], [-3.18, 0.63, 33.31], [-2.14, 2.43, 31.86], [-1.09, 0.63, 28.9], [-3.16, 0.63, 27.47], [-2.13, 2.43, 25.98], [-4.22, 2.44, 46.6], [-0.07, 6.03, 45.15], [-5.26, -2.96, 43.7], [-4.22, 2.43, 40.69], [-0.06, 6.03, 39.24], [-5.26, -2.96, 37.79], [-4.22, 2.43, 34.76], [-0.06, 6.03, 33.31], [-5.26, -2.96, 31.86], [-4.2, 2.42, 28.9], [-0.04, 6.02, 27.47], [-5.24, -2.98, 25.98], [-4.22, -1.16, 46.6], [-0.07, 2.43, 45.15], [-5.26, 0.64, 43.7], [-4.22, -1.16, 40.69], [-0.06, 2.43, 39.24], [-5.26, 0.63, 37.79], [-4.22, -1.16, 34.76], [-0.06, 2.43, 33.31], [-5.26, 0.63, 31.86], [-4.21, -1.17, 28.9], [-0.05, 2.42, 27.46], [-5.24, 0.63, 25.98]], "relaxed_positions_A": [[-2.07, 3.6, 7.16], [-4.16, 2.41, 8.71], [-2.07, 1.2, 10.18], [-4.15, 2.4, 13.49], [-2.08, 1.2, 15.01], [-4.15, 0.0, 16.53], [-2.1, 1.22, 19.73], [-4.18, 0.01, 21.12], [-4.17, 2.41, 22.82], [-4.15, 0.0, 7.16], [-0.0, 2.41, 8.71], [-4.15, 4.8, 10.18], [0.0, 2.4, 13.49], [-4.15, -2.4, 15.01], [-6.23, -3.6, 16.53], [-4.19, -2.4, 19.73], [-6.24, -3.59, 21.1], [-0.02, 2.4, 22.81], [-6.23, 3.6, 7.16], [-2.08, -1.18, 8.71], [-6.22, 1.2, 10.18], [-2.08, -1.2, 13.49], [0.0, 4.8, 15.01], [-2.08, 3.6, 16.53], [-0.0, 4.79, 19.73], [-2.1, 3.59, 21.11], [-2.09, -1.19, 22.66], [-1.09, 4.24, 46.65], [-3.17, 4.23, 45.2], [-2.13, -1.16, 43.75], [-1.09, 4.23, 40.74], [-3.17, 4.23, 39.29], [-2.13, -1.17, 37.84], [-1.09, 4.23, 34.81], [-3.17, 4.23, 33.36], [-2.13, -1.17, 31.91], [-1.08, 4.22, 28.91], [-3.16, 4.22, 27.48], [-2.13, -1.18, 26.02], [-1.09, 0.64, 46.65], [-3.17, 0.63, 45.2], [-2.13, 2.44, 43.75], [-1.09, 0.63, 40.74], [-3.17, 0.63, 39.29], [-2.13, 2.43, 37.84], [-1.09, 0.63, 34.81], [-3.17, 0.63, 33.36], [-2.13, 2.43, 31.91], [-1.08, 0.63, 28.91], [-3.17, 0.63, 27.48], [-2.13, 2.42, 25.98], [-4.21, 2.44, 46.65], [-0.05, 6.03, 45.2], [-5.24, -2.96, 43.75], [-4.21, 2.43, 40.74], [-0.05, 6.03, 39.29], [-5.24, -2.97, 37.84], [-4.21, 2.43, 34.81], [-0.05, 6.03, 33.36], [-5.24, -2.97, 31.91], [-4.2, 2.43, 28.92], [-0.05, 6.02, 27.48], [-5.24, -2.98, 25.98], [-4.21, -1.16, 46.65], [-0.05, 2.43, 45.2], [-5.24, 0.64, 43.75], [-4.21, -1.17, 40.74], [-0.05, 2.43, 39.29], [-5.24, 0.63, 37.84], [-4.21, -1.17, 34.81], [-0.05, 2.43, 33.36], [-5.24, 0.63, 31.91], [-4.21, -1.17, 28.91], [-0.05, 2.42, 27.47], [-5.24, 0.62, 25.98]], "largest_force_eV_per_A": 0.032}, "notes_on_the_results": {"warnings": ["The slab of Cs₂O carries a field, by which its levels are put 0.19 eV higher at the interface than in its middle. The values are less sure for that.", "Alone, the slab of Cs₂O has states deep in its gap, as a face that isn't fully reconstructed does. Its bare levels, the dipole and the work may therefore be far from a real surface's, and so may the line-up where the crystals hardly bond.", "The joined cell has next to no gap in r²SCAN, so the offsets depend on how the states there are filled."]}, "run_times": ["structure search with the learned potential PET-MAD and D3 (75 atoms): 97 s on 16 vCPUs (AMD EPYC).", "r²SCAN+rVV10 potentials and edges of a bulk crystal in our DFT code, 2 runs (3 atoms): 3 to 5 s each on 16 vCPUs (AMD EPYC).", "HSE06 band edges of a bulk crystal in our DFT code, 2 runs (3 atoms): 8 to 13 s each on 16 vCPUs (AMD EPYC, Intel Xeon).", "r²SCAN+rVV10 relaxation of a slab in our DFT code, 2 runs (48 to 75 atoms): 208 to 413 s each on 16 vCPUs (Intel Xeon).", "r²SCAN+rVV10 single point of a slab in our DFT code, 2 runs (48 to 75 atoms): 72 to 244 s each on 16 vCPUs (Intel Xeon).", "r²SCAN+rVV10 relaxation of a slab in our DFT code (27 atoms): 195 s on 16 vCPUs (Intel Xeon).", "r²SCAN+rVV10 single point of a slab in our DFT code (27 atoms): 62 s on 16 vCPUs (Intel Xeon)."]}